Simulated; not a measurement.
{"material": "Pnnm PtO₂(100) on I4/mmm Ca₄Bi₂O(001)", "family": "junctions of semiconductors and insulators", "design": {"substrate": "Ca4Bi2O", "film": "PtO2", "fit": 1}, "method": "One abrupt interface between two stoichiometric slabs in vacuum, at 0 K, with the film strained to the substrate. Indices are on the axes of each space group's standard setting. Each crystal was relaxed beforehand in r²SCAN+rVV10 in VASP. The learned potential PET-MAD ranked its faces and endings, and with D3 chose the arrangement, and but for magnetic metals and some other magnets set the film's thinning and inner displacements and each slab's far face, which DFT holds as they are. r²SCAN+rVV10 in our DFT code (PAW, 480 eV, dipole correction) relaxed up to 6 Å on each side of the interface, and the same atoms of each slab alone, for up to three pairs of endings. The values are those of the pair with the highest work of separation less the cost of its two cuts, which is the potential's less what the bare slabs gain in DFT. Band edges are those of the unstrained bulk crystals in HSE06, plus any spin–orbit shift from r²SCAN in VASP, lined up by the atoms' potentials in each slab's middle, and followed to the interface along any field there.", "check_against_measurements": {"summary": "The valence offsets were compared with published measurements on 103 pairs, whatever face was measured, and the conduction offsets on 40, many of them derived from measured gaps. They were 0.91 and 0.93 eV off (root mean square). Half of the valence offsets were within 0.38 eV, but 19 missed by over 1 eV, and the worst by 3.9 eV. Sorted afterwards, those with a face that is said to be made neutral by a partly filled plane, or with a warning of a field, did no better than predicting no change, and those with a gap of over 6 eV were about 1.2 eV off. The work and the dipole are unchecked. About a fifth of the library was added after this comparison: most of its magnets, ordered alloys and semimetals, every crystal of over 24 atoms, and those with Pr, Nd or a noble gas.", "properties": {"valence offset": {"bar": "missed, with a mean error in a change of 0.92 eV, against a bar of 0.35 and 1.76 for predicting no change", "least_change_taken_as_resolved": "0.95 eV"}, "conduction offset": {"bar": "missed, with a mean error in a change of 0.70 eV, against a bar of 0.35 and 1.42 for predicting no change", "least_change_taken_as_resolved": "0.95 eV"}}}, "known_limit": "Our DFT code often warns that a k-mesh, which is shifted off Γ, lacks the crystal's symmetry. For 107 bulk crystals with that warning, the HSE06 gaps were within 0.1 eV of VASP's. Its effect on the slabs is untested.", "warnings": ["Nothing tests how far the two crystals would react in time, or whether this interface could be grown. Other faces, endings or oxygen contents can give very different values."], "caution": "Some of these results are doubtful; see the notes after them.", "substrate": {"formula": "Ca4Bi2O", "space_group": "I4/mmm", "lattice_lengths_A": [4.722, 4.722, 16.466], "face": "(001)", "cells_in_the_ending": 1, "outer_planes_before_relaxing": "Ca, Bi at 0.4 Å, Ca₂O at 2.7 Å", "on_the_relaxed_bare_face": "each element's outermost atom lies at a depth of 0.0 Å for Ca, 0.2 Å for Bi and 2.5 Å for O", "hse06_gap_eV": 0.92, "r2scan_rvv10_gap_without_spin_orbit_coupling_eV": 1.15, "spin_orbit_coupling_included": true, "bare_ionisation_energy_eV": 3.53, "bare_electron_affinity_eV": 2.61}, "film": {"formula": "PtO2", "space_group": "Pnnm", "lattice_lengths_A": [4.501, 4.525, 3.154], "face": "(100)", "cells_in_the_ending": 1, "outer_planes_before_relaxing": "O, Pt at 0.6 Å, O at 1.3 Å, O at 2.3 Å", "on_the_relaxed_bare_face": "each element's outermost atom lies at a depth of 0.0 Å for O and 0.9 Å for Pt", "note": "The lattice lengths are the unstrained crystal's, and the bare levels the strained film's.", "hse06_gap_eV": 2.11, "r2scan_rvv10_gap_without_spin_orbit_coupling_eV": 0.87, "spin_orbit_coupling_included": true, "bare_ionisation_energy_eV": 8.03, "bare_electron_affinity_eV": 5.92}, "fit": "3 cells of PtO₂(100) on 2 of Ca₄Bi₂O(001), with [010] along [010], in 44.6 Å² and 132 atoms; the film is strained by +4.3% and −0.2% in the plane and −2.9% along its normal", "values": {"valence_offset_eV": -1.45, "conduction_offset_eV": -0.26, "work_of_separation_J_per_m2": 2.55, "shortest_distance_across_A": 2.08, "interface_dipole_eV": 3.05, "alignment": "staggered (type II), with the lower conduction edge in PtO₂ and the higher valence edge in Ca₄Bi₂O"}, "standard_errors": {}, "definitions": {"valence_offset_eV": "The film's valence edge less the substrate's.", "conduction_offset_eV": "The film's conduction edge less the substrate's.", "work_of_separation_J_per_m2": "The energy to part the interface into two relaxed slabs, with the film still strained.", "shortest_distance_across_A": "The shortest distance between an atom of the substrate and one of the film.", "interface_dipole_eV": "How far joining raises the film's levels against the substrate's, from where a common vacuum level puts them."}, "search": ["the learned potential PET-MAD, with D3's dispersion, relaxed 32 placings, and has a work of separation of 2.56 J/m² for this one", "Ca₄Bi₂O ends, before relaxing and in one cell of its face, in Ca, Bi at 0.4 Å, Ca₂O at 2.7 Å", "PtO₂ ends, before relaxing and in one cell of its face, in O, Pt at 0.6 Å, O at 1.3 Å, O at 2.3 Å"], "other_endings": [], "bonding": "shortest distance across 2.08 Å (O–Ca, the film's atom first); contacts within 1.17 times their covalent radii and 0.7 Å of both atoms' shortest: O–Ca 9.0 per nm² at 2.08–2.29 Å, Pt–Ca 4.5 per nm² at 2.82–2.88 Å, Pt–Bi 4.5 per nm² at 2.91 Å", "structure": {"cell_A": [[4.722, 0.0, 0.0], [0.0, 9.444, 0.0], [0.0, 0.0, 60.48]], "symbols": "Ca Bi Ca Ca O Bi Ca Ca Bi Ca Ca O Bi Ca Ca Bi Ca Ca O Bi Ca Ca Bi Ca Ca O Bi Ca Ca Bi Ca Ca O Bi Ca Ca Bi Ca Ca O Bi Ca O Pt O O Pt O O Pt O O Pt O O Pt O O Pt O O Pt O O Pt O O Pt O O Pt O O Pt O O Pt O O Pt O O Pt O O Pt O O Pt O O Pt O O Pt O O Pt O O Pt O O Pt O O Pt O O Pt O O Pt O O Pt O O Pt O O Pt O O Pt O O Pt O O Pt O", "substrate_atoms": 42, "positions_from_the_learned_potential_A": [[4.72, 0.0, 7.91], [2.36, 2.36, 8.06], [2.36, 9.44, 10.44], [4.72, 2.36, 10.44], [4.72, 9.44, 10.38], [2.36, 2.36, 12.76], [0.0, 0.0, 13.13], [2.36, 2.36, 15.99], [0.0, 0.0, 16.36], [0.0, 2.36, 18.68], [2.36, 0.0, 18.68], [2.36, 2.36, 18.68], [0.0, 0.0, 20.99], [2.36, 2.36, 21.36], [0.0, 0.0, 24.22], [2.36, 2.36, 24.59], [2.32, 0.0, 26.89], [0.04, 2.38, 26.84], [4.69, 9.44, 26.6], [2.48, 2.53, 29.11], [4.57, 4.73, 30.66], [4.72, 4.72, 7.91], [2.36, 7.08, 8.06], [2.36, 4.72, 10.44], [4.72, 7.08, 10.44], [4.72, 4.72, 10.38], [2.36, 7.08, 12.76], [0.0, 4.72, 13.13], [2.36, 7.08, 15.99], [0.0, 4.72, 16.36], [0.0, 7.08, 18.68], [2.36, 4.72, 18.68], [2.36, 7.08, 18.68], [0.0, 4.72, 20.99], [2.36, 7.08, 21.36], [0.0, 4.72, 24.22], [2.36, 7.08, 24.59], [2.36, 4.72, 26.79], [0.05, 7.07, 26.83], [0.0, 4.72, 26.51], [2.49, 6.92, 29.11], [4.19, 0.01, 30.47], [3.56, 7.87, 52.57], [4.41, 0.0, 51.74], [0.83, 7.87, 51.18], [3.14, 0.0, 50.22], [2.03, 7.87, 49.59], [0.9, 0.0, 48.98], [3.28, 7.87, 48.01], [4.39, 0.0, 47.4], [0.79, 7.87, 46.81], [3.15, 0.0, 45.81], [2.02, 7.87, 45.21], [0.9, 0.0, 44.62], [3.26, 7.87, 43.62], [4.39, 0.0, 43.03], [0.79, 7.87, 42.44], [3.15, 0.0, 41.43], [2.02, 7.87, 40.84], [0.9, 0.0, 40.25], [3.26, 7.87, 39.25], [4.39, 0.0, 38.66], [0.79, 7.87, 38.07], [3.15, 0.0, 37.06], [2.03, 7.87, 36.47], [0.91, 0.0, 35.89], [3.26, 7.88, 34.9], [4.43, 0.0, 34.31], [0.71, 7.87, 33.58], [3.36, 0.01, 32.61], [2.29, 7.86, 31.96], [1.49, 0.01, 31.03], [3.56, 1.58, 52.57], [4.41, 3.15, 51.74], [0.83, 1.58, 51.18], [3.14, 3.15, 50.22], [2.03, 1.58, 49.59], [0.9, 3.15, 48.98], [3.28, 1.58, 48.01], [4.39, 3.15, 47.4], [0.79, 1.58, 46.81], [3.15, 3.15, 45.81], [2.02, 1.58, 45.21], [0.9, 3.15, 44.62], [3.26, 1.58, 43.62], [4.39, 3.15, 43.03], [0.79, 1.58, 42.44], [3.15, 3.15, 41.43], [2.02, 1.58, 40.84], [0.9, 3.15, 40.25], [3.26, 1.58, 39.25], [4.39, 3.15, 38.66], [0.79, 1.58, 38.07], [3.15, 3.15, 37.06], [2.03, 1.58, 36.47], [0.91, 3.15, 35.88], [3.26, 1.57, 34.9], [4.4, 3.15, 34.31], [0.71, 1.58, 33.58], [3.37, 3.17, 32.6], [2.29, 1.6, 31.96], [1.35, 3.14, 31.04], [3.56, 4.72, 52.57], [4.41, 6.3, 51.74], [0.83, 4.73, 51.18], [3.14, 6.3, 50.22], [2.03, 4.73, 49.59], [0.9, 6.3, 48.98], [3.28, 4.72, 48.01], [4.39, 6.3, 47.4], [0.79, 4.72, 46.81], [3.15, 6.3, 45.81], [2.02, 4.73, 45.21], [0.9, 6.3, 44.62], [3.26, 4.72, 43.62], [4.39, 6.3, 43.03], [0.79, 4.72, 42.44], [3.15, 6.3, 41.43], [2.02, 4.73, 40.84], [0.9, 6.3, 40.25], [3.26, 4.72, 39.25], [4.39, 6.3, 38.66], [0.79, 4.72, 38.07], [3.15, 6.3, 37.06], [2.03, 4.72, 36.47], [0.91, 6.3, 35.88], [3.24, 4.73, 34.89], [4.4, 6.3, 34.31], [0.63, 4.73, 33.55], [3.37, 6.29, 32.6], [2.28, 4.73, 31.99], [1.35, 6.32, 31.04]], "relaxed_positions_A": [[4.72, 0.0, 7.91], [2.36, 2.36, 8.06], [2.36, 9.44, 10.44], [4.72, 2.36, 10.44], [4.72, 9.44, 10.38], [2.36, 2.36, 12.76], [0.0, 0.0, 13.13], [2.36, 2.36, 15.99], [0.0, 0.0, 16.36], [0.0, 2.36, 18.68], [2.36, 0.0, 18.68], [2.36, 2.36, 18.68], [0.0, 0.0, 20.99], [2.36, 2.36, 21.36], [0.0, 0.0, 24.22], [2.36, 2.36, 24.59], [2.35, 0.0, 26.84], [0.03, 2.36, 26.84], [4.72, 9.44, 26.53], [2.4, 2.41, 29.11], [4.51, 4.72, 30.37], [4.72, 4.72, 7.91], [2.36, 7.08, 8.06], [2.36, 4.72, 10.44], [4.72, 7.08, 10.44], [4.72, 4.72, 10.38], [2.36, 7.08, 12.76], [0.0, 4.72, 13.13], [2.36, 7.08, 15.99], [0.0, 4.72, 16.36], [0.0, 7.08, 18.68], [2.36, 4.72, 18.68], [2.36, 7.08, 18.68], [0.0, 4.72, 20.99], [2.36, 7.08, 21.36], [0.0, 4.72, 24.22], [2.36, 7.08, 24.59], [2.37, 4.72, 26.84], [0.03, 7.09, 26.84], [0.01, 4.72, 26.53], [2.4, 7.03, 29.11], [4.07, 0.0, 30.31], [3.52, 7.88, 52.43], [4.37, 0.01, 51.61], [0.79, 7.88, 51.04], [3.1, 0.01, 50.09], [1.99, 7.88, 49.46], [0.87, 0.01, 48.84], [3.24, 7.88, 47.88], [4.35, 0.01, 47.27], [0.76, 7.88, 46.68], [3.11, 0.0, 45.67], [1.99, 7.88, 45.08], [0.86, 0.01, 44.49], [3.22, 7.88, 43.48], [4.35, 0.01, 42.89], [0.76, 7.88, 42.3], [3.11, 0.0, 41.3], [1.99, 7.88, 40.71], [0.86, 0.01, 40.12], [3.22, 7.88, 39.11], [4.35, 0.01, 38.52], [0.76, 7.88, 37.93], [3.11, 0.0, 36.93], [2.0, 7.88, 36.34], [0.87, 0.0, 35.77], [3.23, 7.9, 34.75], [4.39, 0.01, 34.18], [0.73, 7.88, 33.55], [3.3, 0.0, 32.47], [2.16, 7.84, 31.9], [1.27, 0.0, 31.1], [3.52, 1.58, 52.43], [4.37, 3.15, 51.61], [0.79, 1.58, 51.04], [3.1, 3.16, 50.09], [1.99, 1.58, 49.46], [0.87, 3.16, 48.84], [3.24, 1.58, 47.88], [4.35, 3.15, 47.27], [0.76, 1.58, 46.68], [3.11, 3.15, 45.67], [1.99, 1.58, 45.08], [0.86, 3.16, 44.49], [3.22, 1.58, 43.48], [4.35, 3.15, 42.89], [0.76, 1.58, 42.3], [3.11, 3.15, 41.3], [1.99, 1.58, 40.71], [0.86, 3.16, 40.12], [3.22, 1.58, 39.11], [4.35, 3.15, 38.52], [0.76, 1.58, 37.93], [3.11, 3.15, 36.93], [1.99, 1.58, 36.34], [0.87, 3.15, 35.77], [3.23, 1.56, 34.75], [4.37, 3.15, 34.2], [0.73, 1.58, 33.55], [3.28, 3.17, 32.51], [2.16, 1.62, 31.9], [1.11, 3.18, 31.21], [3.52, 4.73, 52.43], [4.37, 6.3, 51.61], [0.79, 4.73, 51.04], [3.1, 6.3, 50.09], [1.99, 4.73, 49.46], [0.87, 6.3, 48.84], [3.24, 4.73, 47.88], [4.35, 6.3, 47.27], [0.76, 4.73, 46.68], [3.11, 6.3, 45.67], [1.99, 4.73, 45.08], [0.86, 6.3, 44.49], [3.22, 4.73, 43.48], [4.35, 6.3, 42.89], [0.76, 4.73, 42.3], [3.11, 6.3, 41.3], [1.99, 4.73, 40.71], [0.86, 6.3, 40.12], [3.22, 4.73, 39.11], [4.35, 6.3, 38.52], [0.76, 4.73, 37.93], [3.11, 6.3, 36.93], [1.99, 4.73, 36.35], [0.87, 6.3, 35.77], [3.21, 4.73, 34.75], [4.37, 6.31, 34.2], [0.64, 4.73, 33.55], [3.29, 6.29, 32.51], [2.18, 4.73, 31.97], [1.11, 6.27, 31.2]], "largest_force_eV_per_A": 0.144}, "notes_on_the_results": {"warnings": ["Alone, the slab of PtO₂ has states deep in its gap, as a face that isn't fully reconstructed does. Its bare levels, the dipole and the work may therefore be far from a real surface's, and so may the line-up where the crystals hardly bond.", "The joined cell has next to no gap in r²SCAN, so the offsets depend on how the states there are filled.", "The crystals have begun to react or mix, and the values include that. These atoms have lost at least half of their shortest bonds to their own crystal, and are bonded to the other: 2 Ca of Ca₄Bi₂O (from O to O)."]}, "run_times": ["structure search with the learned potential PET-MAD and D3 (132 atoms): 575 s on 16 vCPUs (AMD EPYC).", "r²SCAN+rVV10 potentials and edges of a bulk crystal in our DFT code, 2 runs (6 to 7 atoms): 5 to 9 s each on 16 vCPUs (AMD EPYC, Intel Xeon).", "HSE06 band edges of a bulk crystal in our DFT code, 2 runs (6 to 7 atoms): 6 to 7 s each on 16 vCPUs (AMD EPYC).", "r²SCAN+rVV10 relaxation of a slab in our DFT code, 3 runs (42 to 132 atoms): 29 to 787 s each on 16 vCPUs (AMD EPYC, Intel Xeon).", "r²SCAN+rVV10 single point of a slab in our DFT code, 3 runs (42 to 132 atoms): 35 to 296 s each on 16 vCPUs (AMD EPYC, Intel Xeon)."]}